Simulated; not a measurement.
{"reaction": "Ru(C2H5)Cp(CO)2 + CH3OH → Ru(C2H5)(CH3O)(CO)2 + CpH", "what": "Protolysis in the gas: the CH3O of CH3OH takes the place of Cp on Ru, and that leaves with its H.", "abbreviations": {"CpH": "cyclopentadiene, C5H6", "Cp": "cyclopentadienyl, C5H5"}, "about": "One reaction of two uncharged molecules in the gas. The first is a precursor for atomic layer or chemical vapour deposition, a fragment of one or the product of its earlier exchanges, and the other a co-reactant, etchant, by-product or radical that it may meet. Such reactions run where doses overlap, and are only analogues of those on a surface. The reaction was listed by rule, so the same pair may react faster in another way, and its molecules may never have been made. Each is taken as a monomer, though some, such as BH3 and many of Al's, dimerise. Formulas show which atoms are joined, and no multiple bonds.", "method": {"program": "PySCF 2.15.1, in Gaussian basis sets with density fitting. Elements beyond Kr have scalar-relativistic core potentials, and lighter ones no relativity.", "search": "The learned potential OrbMol-v2 searched each molecule's shapes, conformers and spins. It sought the path from random guesses with the bonds half made, and by drawing the free molecules together, and followed each saddle down on both sides. Isomers of one complex are taken to interconvert freely.", "structures": "The lowest few forms of each molecule and the lowest path's saddles were relaxed in ωB97X-D3(BJ), in def2-TZVP with def2-SVP on C and H. So were that path's intermediates, and the reactants' complex and the deepest one where the potential binds them by over 34 kJ/mol, in one whole spin. That functional also gave the harmonic vibrations (by finite differences), the dipoles, the Mayer bond orders and the Hirshfeld charges, whose free atoms are spherical, spin-restricted Hartree–Fock ones.", "energies": "Single points on those structures in def2-TZVPD, with no counterpoise correction. ωB97M-V is the main method, and each molecule has the spin that is lowest in it. Open shells are unrestricted, and so is a singlet saddle, pair's complex or molecule with a partly filled d shell, where ωB97X-D3(BJ) finds that lower. Those states were tested for stability only in that functional, from which the others start. The d⁰ molecules of Cr, Ru and Os were tested too, unless a doubt says otherwise, but are taken as open shells only where all four functionals prefer that by 8 kJ/mol or more, since exact exchange favours it. Other singlet molecules are restricted and untested. r²SCAN has no exact exchange, and usually puts barriers too low. Spin–orbit coupling is left out, but for the levels of free O, OH and halogen atoms, which are from separate first-order PBE0 runs in our DFT code.", "thermal_terms": "Ideal gases at 1 bar, of rigid rotors with unscaled harmonic vibrations, each in one conformer. The entropy of modes under about 100 cm⁻¹ is damped by Grimme's formula. All the methods share these terms.", "rates": "Transition-state theory from the free reactants over each saddle, with Eckart's tunnelling. That is in series with their meeting, as hard spheres 5 Å across, and with the products' parting, by detailed balance with such a meeting (or for a single product, with its falling apart at kT/h). They're forward rates, in the limit of high pressure, with any complex in a steady state. An error of 10 kJ/mol changes one eightfold at 300 °C. The shared entropies' error can be tenfold too, and isn't in the spread."}, "known_errors": ["Against measurements on small molecules, ωB97M-V missed three of our five marks. Its reaction enthalpies are off by 7 kJ/mol on average (8%) in 27 cases with no transition metal, which passed, and by 20 (24%) in 14 with one, which missed. Its 16 rates of abstraction are off threefold on average, which passed. Its 12 other rates are off twentyfold, and their changes between like cases by 106%, which missed. The worst are its only two of transition metals: Ti(NMe2)4 with NH3 is ten million times too slow, for no known reason, and Fe(CO)4 with H2, which changes spin, 20,000 times too fast. Its 20 activation energies are off by 7 kJ/mol (42%), which missed. In that order CCSD(T), which lacks that Ti case, is off by 6%, 16%, elevenfold, eightfold and 21%. Four more cases have no calculated rate. Nearly all the rates are of silanes and germanes, and none is of Mo, W, Ru, Rh or Ir, nor of an exchange between centres, a silylation, an addition to an oxo or a transfer of O.", "In 47 random cases with a rate, most of them small, a separate search from other random starts gave one over ten times higher in 1 (2%), by 300,000 times, and over ten times lower in 2.", "DFT refines only the potential's lowest saddle for a stage, unless that fails. "], "molecules": {"Ru(C2H5)Cp(CO)2": {"spin": "singlet", "reacting_bonds": ["Ru–C 2.25 Å, order 0.38; summed over that group's 5 donor atoms, 1.82"], "charges_e": ["Ru +0.33"], "dipole_D": 2.94, "symmetry_number": 1}, "CH3OH": {"spin": "singlet", "reacting_bonds": ["H–O 0.96 Å, order 0.98"], "dipole_D": 1.78, "symmetry_number": 1}, "Ru(C2H5)(CH3O)(CO)2": {"spin": "singlet", "reacting_bonds": ["Ru–O 1.88 Å, order 0.65"], "charges_e": ["Ru +0.44"], "dipole_D": 1.44, "symmetry_number": 1}, "CpH": {"spin": "singlet", "reacting_bonds": ["H–C 1.11 Å, order 0.92"], "dipole_D": 0.49, "symmetry_number": 2}}, "reaction_enthalpy_at_298_K_kJ_mol": {"ωB97M-V": 180.4, "PW6B95-D3(BJ)": 166.9, "PBE0-D3(BJ)": 161.0, "r²SCAN-D4": 137.5, "range": "42.9 kJ/mol, 27% of their mean size", "signs": "agree"}, "of_which_zero_point_kJ_mol": -4.4, "reaction_entropy_at_298_K_J_mol_K": 22.0, "ωB97M-V_reaction_free_energy_at_1_bar_kJ_mol": {"100 °C": 172.3, "200 °C": 170.3, "300 °C": 168.4, "400 °C": 166.5}, "paths": [{"whole_spin": "singlet", "tries": 264, "path": "The lowest found. A lower one may exist.", "stages": [{"saddle_between": "the reactants' complex and the products' complex, by descents on the potential, whose saddle is like this one", "imaginary_mode_cm-1": "1156i", "enthalpy_over_the_free_reactants_at_298_K_kJ_mol": {"ωB97M-V": 135.3, "PW6B95-D3(BJ)": 137.6, "PBE0-D3(BJ)": 122.5, "r²SCAN-D4": 99.1, "range": "38.5 kJ/mol, 31% of their mean size", "signs": "agree"}, "of_which_zero_point_kJ_mol": -11.6, "entropy_at_298_K_J_mol_K": -176.9, "parting": ["Ru–C 2.55 Å, order 0.28; summed over that group's 5 donor atoms, 0.67", "H–O 1.29 Å, order 0.33"], "forming": ["Ru–O 2.07 Å, order 0.50", "H–C 1.33 Å, order 0.55"], "charge_on_the_first_reactants_atoms_e": 0.08, "structure_Å": "Ru 0.00 0.00 0.00; C 1.77 0.22 -1.01; H 1.72 0.43 -2.09; H 2.47 0.89 -0.50; C 1.95 -1.23 -0.66; H 2.00 -1.92 -1.52; H 2.76 -1.43 0.06; H 1.04 -1.66 -0.07; C -1.17 -1.51 1.70; H -1.00 -2.46 1.18; C -0.62 -1.14 2.99; H -0.19 -1.88 3.68; C -1.40 0.01 3.43; H -1.26 0.53 4.38; C -2.24 0.40 2.42; H -2.89 1.28 2.42; C -2.11 -0.53 1.32; H -2.79 -0.60 0.47; C -0.66 1.72 -0.07; O -1.05 2.80 -0.12; C -0.95 -0.42 -1.55; O -1.52 -0.67 -2.52; C 1.45 1.55 2.21; H 2.15 1.45 3.06; H 0.54 2.08 2.57; H 1.93 2.16 1.44; O 1.13 0.27 1.71; H 0.39 -0.42 2.51"}], "lowest_complexes_found": [{"what": "the products' complex", "enthalpy_over_the_free_reactants_at_298_K_kJ_mol": {"ωB97M-V": 105.4, "PW6B95-D3(BJ)": 109.2, "PBE0-D3(BJ)": 103.9, "r²SCAN-D4": 79.2, "range": "30.0 kJ/mol, 30% of their mean size", "signs": "agree"}, "entropy_at_298_K_J_mol_K": -176.2, "parting": ["Ru–C 2.35 Å, order 0.41; summed over that group's 5 donor atoms, 0.76", "H–O 2.45 Å, order 0.00"], "forming": ["Ru–O 2.01 Å, order 0.69", "H–C 1.10 Å, order 0.90"], "charge_on_the_first_reactants_atoms_e": 0.28}]}], "rates": {"°C": [100, 200, 300, 400], "log10_rate_constant_cm3_per_molecule_and_s": {"ωB97M-V": [-34.7, -30.4, -27.7, -25.7], "PW6B95-D3(BJ)": [-34.9, -30.7, -27.9, -25.9], "PBE0-D3(BJ)": [-32.8, -29.0, -26.5, -24.7], "r²SCAN-D4": [-29.6, -26.4, -24.4, -22.9], "range": [5.3, 4.3, 3.5, 3.0]}, "ωB97M-V_log10_chance_per_collision": [-25.3, -21.1, -18.4, -16.5], "ωB97M-V_limited_at_300_°C_by": "a saddle", "ωB97M-V_tunnelling_factor_at_the_highest_saddle": [1.0, 1.0, 1.0, 1.0]}, "doubts": ["Some of these results are doubtful; see the notes after them."], "notes_on_the_results": {"doubts": ["On the potential the singlet saddle's descent towards the reactants stops in a strained form, about 85 kJ/mol over them. The way between the two wasn't sought, so the barrier may be higher."]}, "run_times": ["search over shapes, conformers and spins, with the learned potential OrbMol-v2, 4 runs (6 to 22 atoms): 12 to 219 s each on 4 vCPUs (AMD EPYC).", "ωB97X-D3(BJ) relaxations and vibrations, and single points in four functionals, in PySCF, 2 runs (17 to 22 atoms): 2,722 to 4,046 s each on 8 vCPUs (AMD EPYC).", "ωB97X-D3(BJ) relaxations and vibrations, and single points in four functionals, in PySCF, 2 runs (6 to 11 atoms): 31 to 154 s each on 4 vCPUs (AMD EPYC).", "search for a reaction's path, with the learned potential OrbMol-v2, 3 runs (28 atoms): 1,148 to 2,049 s each on 16 vCPUs (AMD EPYC).", "ωB97X-D3(BJ) saddle search and vibrations, and single points in four functionals, in PySCF (28 atoms): 3,262 s on 16 vCPUs (AMD EPYC).", "ωB97X-D3(BJ) relaxation of a complex, its vibrations, and single points in four functionals, in PySCF (28 atoms): 3,135 s on 16 vCPUs (AMD EPYC)."]}